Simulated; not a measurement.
{"series": "The (10-10) films of Pd2Si (Fe2P type) with both faces ending in Pd that, as cut, lies 0.34 Å above the next layer, of Si", "what_changes": "the thickness", "about": "These values are gathered from the members' own records, and the series may have further members that aren't given here. A pair of members is compared in the methods that have both. The methods disagree on it if two put it in opposite orders, each by more than any stated margin, and it's otherwise too close to tell if one is within that margin. Signs are counted likewise. A percentage is null where the mean size is within the margin. Agreement between methods doesn't show that they're right.", "quantities": [{"quantity": "the ballistic conductance per area along [0001], in 1/(fΩ m²)", "methods_and_checks": ["Plane-wave DFT in VASP, for perfect, free-standing cuts through the crystal, relaxed in r²SCAN in their shortest repeat, and scaled to each other method's lattice. PBEsol+SOC has spin–orbit coupling. Sizes are nominal. The ballistic conductance counts the open channels at 300 K, and isn't a resistivity. It hasn't been checked against measurements."], "members": [{"member": "0.56 nm, of Pd6Si3", "r²SCAN": 0.416, "PBEsol": 0.417, "RPBE": 0.385, "PBEsol+SOC": 0.417}, {"member": "1.12 nm, of Pd12Si6", "r²SCAN": 0.354, "PBEsol": 0.349, "RPBE": 0.361, "PBEsol+SOC": 0.333}, {"member": "1.68 nm, of Pd18Si9", "r²SCAN": 0.316, "PBEsol": 0.316, "RPBE": 0.336, "PBEsol+SOC": 0.309}], "agreement": {"margin": 0.01, "all methods": {"on_each_member's_sign": {"agree": 3, "disagree": 0}, "on_each_pair's_order": {"agree": 3, "disagree": 0}}, "PBEsol against r²SCAN": {"on_each_member's_sign": {"agree": 3, "disagree": 0}, "on_each_pair's_order": {"agree": 3, "disagree": 0}, "mean_difference": -0.00133, "mean_absolute_difference_as_percent_of_the_mean_size": 0.6, "mean_absolute_difference_in_changes_between_members_as_percent_of_their_mean_size": 6.0}, "RPBE against r²SCAN": {"on_each_member's_sign": {"agree": 3, "disagree": 0}, "on_each_pair's_order": {"agree": 3, "disagree": 0}, "mean_difference": -0.00133, "mean_absolute_difference_as_percent_of_the_mean_size": 5.3, "mean_absolute_difference_in_changes_between_members_as_percent_of_their_mean_size": 51.0}, "PBEsol+SOC against r²SCAN": {"on_each_member's_sign": {"agree": 3, "disagree": 0}, "on_each_pair's_order": {"agree": 3, "disagree": 0}, "mean_difference": -0.009, "mean_absolute_difference_as_percent_of_the_mean_size": 2.7, "mean_absolute_difference_in_changes_between_members_as_percent_of_their_mean_size": 22.0}}}, {"quantity": "the ballistic conductance per area along [1-210], in 1/(fΩ m²)", "methods_and_checks": ["Plane-wave DFT in VASP, for perfect, free-standing cuts through the crystal, relaxed in r²SCAN in their shortest repeat, and scaled to each other method's lattice. PBEsol+SOC has spin–orbit coupling. Sizes are nominal. The ballistic conductance counts the open channels at 300 K, and isn't a resistivity. It hasn't been checked against measurements."], "members": [{"member": "0.56 nm, of Pd6Si3", "r²SCAN": 0.361, "PBEsol": 0.356, "RPBE": 0.334, "PBEsol+SOC": 0.356}, {"member": "1.12 nm, of Pd12Si6", "r²SCAN": 0.338, "PBEsol": 0.328, "RPBE": 0.327, "PBEsol+SOC": 0.325}, {"member": "1.68 nm, of Pd18Si9", "r²SCAN": 0.27, "PBEsol": 0.267, "RPBE": 0.281, "PBEsol+SOC": 0.262}], "agreement": {"margin": 0.01, "all methods": {"on_each_member's_sign": {"agree": 3, "disagree": 0}, "on_each_pair's_order": {"agree": 2, "disagree": 0, "too_close_to_tell": 1}}, "PBEsol against r²SCAN": {"on_each_member's_sign": {"agree": 3, "disagree": 0}, "on_each_pair's_order": {"agree": 3, "disagree": 0}, "mean_difference": -0.006, "mean_absolute_difference_as_percent_of_the_mean_size": 1.9, "mean_absolute_difference_in_changes_between_members_as_percent_of_their_mean_size": 7.7}, "RPBE against r²SCAN": {"on_each_member's_sign": {"agree": 3, "disagree": 0}, "on_each_pair's_order": {"agree": 2, "disagree": 0, "too_close_to_tell": 1}, "mean_difference": -0.009, "mean_absolute_difference_as_percent_of_the_mean_size": 5.1, "mean_absolute_difference_in_changes_between_members_as_percent_of_their_mean_size": 41.8}, "PBEsol+SOC against r²SCAN": {"on_each_member's_sign": {"agree": 3, "disagree": 0}, "on_each_pair's_order": {"agree": 3, "disagree": 0}, "mean_difference": -0.00867, "mean_absolute_difference_as_percent_of_the_mean_size": 2.7, "mean_absolute_difference_in_changes_between_members_as_percent_of_their_mean_size": 8.8}}}, {"quantity": "the excess energy over the bulk and any surplus element, for the nominal surface, as a mean of both faces, in J/m²", "methods_and_checks": ["Plane-wave DFT in VASP, for perfect, free-standing cuts through the crystal, relaxed in r²SCAN in their shortest repeat, and scaled to each other method's lattice. PBEsol+SOC has spin–orbit coupling. Sizes are nominal. The ballistic conductance counts the open channels at 300 K, and isn't a resistivity. It hasn't been checked against measurements."], "members": [{"member": "0.56 nm, of Pd6Si3", "r²SCAN": 1.57, "PBEsol": 1.76, "RPBE": 1.19}, {"member": "1.12 nm, of Pd12Si6", "r²SCAN": 1.54, "PBEsol": 1.72, "RPBE": 1.17}, {"member": "1.68 nm, of Pd18Si9", "r²SCAN": 1.54, "PBEsol": 1.72, "RPBE": 1.17}], "agreement": {"margin": 0.03, "all methods": {"on_each_member's_sign": {"agree": 3, "disagree": 0}, "on_each_pair's_order": {"agree": 0, "disagree": 0, "too_close_to_tell": 3}}, "PBEsol against r²SCAN": {"on_each_member's_sign": {"agree": 3, "disagree": 0}, "on_each_pair's_order": {"agree": 0, "disagree": 0, "too_close_to_tell": 3}, "mean_difference": 0.183, "mean_absolute_difference_as_percent_of_the_mean_size": 11.8, "mean_absolute_difference_in_changes_between_members_as_percent_of_their_mean_size": null}, "RPBE against r²SCAN": {"on_each_member's_sign": {"agree": 3, "disagree": 0}, "on_each_pair's_order": {"agree": 0, "disagree": 0, "too_close_to_tell": 3}, "mean_difference": -0.373, "mean_absolute_difference_as_percent_of_the_mean_size": 24.1, "mean_absolute_difference_in_changes_between_members_as_percent_of_their_mean_size": null}}}]}